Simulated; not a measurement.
{"property": "ideal shear strength", "host": "NiGe", "host_structure": "MnP-type", "load": "shear on (0 1 0) along [1 0 0]", "series": ["Ideal strengths of MnP-type NiGe", "The ideal strength of MnP-type crystals in shear on (0 1 0) along [1 0 0]"], "definition": "The crystal's (0 1 0) planes, whose normal is z, are sheared evenly towards [1 0 0], which is x, with its atoms and the other five stresses relaxed. The ideal strength is the first peak of the true stress against the engineering strain, along a path that keeps the cell's periodicity and the symmetry that the load leaves. It is an upper bound for a crystal with no defects, and real ones usually fail far below it.", "method": "r²SCAN, PBEsol and RPBE each relaxed the crystal and followed its own path, in VASP 6.6.1 (a patched build), in a cell of 8 atoms with 864 k-points and Methfessel–Paxton smearing of 0.2 eV. All values are from plane waves to 600 eV and the PAW datasets Ni_sv_GW and Ge_d_GW. Stresses were corrected for the basis's Pulay stress. An optimiser of ours relaxed whatever the load's symmetry leaves free, until what was left should change the stress by about 1% or 0.02 GPa, though a point, even the peak, can be some 6% high where the crystal is about to give way. The highest point was then nudged, within that symmetry, and relaxed again more tightly. A fall of under 2% or 0.12 GPa isn't counted as a peak. The peak is the highest calculated point, so its strain can be off by half a step, and its stress can be about 2% low. The runs had no spin, and at the highest stress a start from parallel moments found no lower state. r²SCAN's path was tested near its highest stress, and further back if it was unstable there. The test took the phonons by finite displacements (Phonopy), at the 2 wavevectors of a supercell of 16 atoms with 192 k-points, and long waves in every direction from the elastic constants under that stress. It misses instabilities at other wavevectors, and any that has healed by that strain. Wavevectors are in the conventional cell's reciprocal vectors. There is no spin–orbit coupling, zero-point motion or temperature.", "known_errors": "On the cases calculated so far, the main method missed its check against published measurements, most of them taken from abstracts or at second hand: a crystal's lowest limit in shear differed from the stress at an indenter's first pop-in by 38% (1.9 GPa) at the median of 22 crystals, and was the higher in 12, and the order was right in 83% of the pairs whose measurements differ by over 30%. In a sample of cases, a finer k-mesh with less smearing moved most peaks by under 1%, but several metals' by up to 7%. Where a curve pauses, the mesh can also decide whether that pause counts as the first peak, and so change the value severalfold. Single points in a second code, our DFT code, on the same structures gave most peak stresses within 2%, and all over 1 GPa within 6%. A metal's first slope is less certain than its peak. ", "peak_stress_GPa": {"r2SCAN": 15.0, "PBEsol": 13.8, "RPBE": 11.3}, "agreement": "The methods span 3.7 GPa, or 28% of their mean size.", "strain_at_the_peak_percent": {"r2SCAN": 18.6, "PBEsol": 16.7, "RPBE": 17.5}, "how_the_path_ends": {"r2SCAN, PBEsol and RPBE": "The stress passes through a smooth peak."}, "earlier_instability": "In r²SCAN no tested phonon or long wave is clearly unstable at a strain of 17.5%, where the stress is 99% of its highest.", "peak_stress_over_modulus_under_this_load_r2SCAN": 0.127, "unstrained_crystal": {"space_group": "Pnma (62)", "conventional_cell_to_which_the_indices_refer": {"r2SCAN": {"a_ang": 5.311, "b_ang": 3.453, "c_ang": 5.795}, "PBEsol": {"a_ang": 5.313, "b_ang": 3.452, "c_ang": 5.728}, "RPBE": {"a_ang": 5.435, "b_ang": 3.527, "c_ang": 5.887}}, "modulus_under_this_load_from_the_elastic_constants_r2SCAN_GPa": 118, "the_same_from_a_parabola_through_the_path's_first_three_points_r2SCAN_GPa": 119, "structure_r2SCAN": {"cell_ang": [[5.311, 0.0, 0.0], [0.0, 0.0, 3.453], [0.0, -5.795, 0.0]], "atoms_ang": ["Ni 0.028 -1.113 0.863", "Ni 2.627 -4.010 2.590", "Ni 5.282 -4.682 2.590", "Ni 2.684 -1.785 0.863", "Ge 1.010 -3.397 0.863", "Ge 1.646 -0.500 2.590", "Ge 4.301 -2.397 2.590", "Ge 3.665 -5.295 0.863"]}}, "path_r2SCAN": {"columns": ["strain_percent", "stress_GPa", "energy_meV_per_atom", "volume_change_percent", "strain_along_z_percent", "the_Ni–Ge_bond_that_stretches_most_ang"], "rows": ["0.0 | 0.0 | 0.0 | 0.0 | 0.0 | 2.444", "1.4 | 1.65 | 1.0 | 0.0 | 0.0 | 2.461", "3.5 | 4.08 | 6.0 | 0.2 | 0.2 | 2.489", "7.0 | 7.87 | 23.4 | 0.5 | 0.9 | 2.541", "10.5 | 11.1 | 51.1 | 1.2 | 2.1 | 2.6", "14.0 | 13.5 | 87.1 | 2.0 | 3.8 | 2.669", "17.5 | 14.9 | 128.4 | 2.8 | 6.1 | 2.753", "18.6 | 15.0 | 141.4 | 3.0 | 6.7 | 2.793", "21.0 | 14.5 | 168.3 | 3.4 | 8.6 | 2.884"]}, "tests_of_stability_r2SCAN": {"columns": ["strain_percent", "lowest_phonon", "stiffness_of_the_softest_long_wave_GPa"], "rows": ["17.5 | 2.07 THz at Γ | 10.9"]}, "path_PBEsol_strain_percent_and_stress_GPa": "0.0 0.0; 1.4 1.67; 3.5 4.12; 7.0 7.92; 10.5 11.1; 14.0 13.2; 15.8 13.7; 16.7 13.8; 17.1 13.8; 17.5 13.7; 17.9 13.5; 18.4 13.2; 19.2 3.52; 21.0 2.75", "path_RPBE_strain_percent_and_stress_GPa": "0.0 0.0; 1.4 1.35; 3.5 3.33; 7.0 6.38; 10.5 8.89; 14.0 10.7; 15.8 11.2; 17.5 11.3; 18.4 11.2; 19.2 10.8; 21.0 2.28", "at_the_highest_stress_r2SCAN": {"space_group": "P2_1/c (14)", "stresses_xx_yy_zz_yz_xz_xy_GPa_tension_positive": [0.02, 0.01, 0.02, 0.0, 15.0, 0.0], "bonds_in_the_cell_with_their_lengths_unstrained_and_here_ang": ["4 Ni–Ge: 2.44 to 2.79", "4 Ni–Ge: 2.39 to 2.51", "2 Ni–Ni: 2.82 to 2.92", "2 Ni–Ni: 2.82 to 2.85", "4 Ni–Ge: 2.32 to 2.33", "4 Ni–Ge: 2.49 to 2.47", "4 Ni–Ni: 2.74 to 2.70", "4 Ni–Ge: 2.39 to 2.32", "4 Ni–Ge: 2.44 to 2.32"], "structure": {"cell_ang": [[5.236, 0.0, 0.0], [0.643, 0.0, 3.684], [0.0, -5.674, 0.0]], "atoms_ang": ["Ni 0.159 -1.097 0.895", "Ni 3.102 -3.934 2.789", "Ni 5.720 -4.577 2.789", "Ni 2.777 -1.740 0.895", "Ge 1.114 -3.376 0.909", "Ge 2.147 -0.539 2.776", "Ge 4.765 -2.298 2.776", "Ge 3.732 -5.135 0.909"]}}, "run_times": ["r²SCAN relaxation of the crystal, in VASP (8 atoms): 1,805 s on 32 vCPUs (AMD EPYC).", "r²SCAN relaxations along the path, in VASP, 4 runs (8 atoms): 1,290 to 2,256 s each on 32 vCPUs (AMD EPYC).", "r²SCAN single point at the peak, and a trial of moments, in VASP (8 atoms): 1,203 s on 32 vCPUs (AMD EPYC).", "r²SCAN phonons and stiffness of the unstrained crystal, in VASP (32 atoms): 21,262 s on 32 vCPUs (Intel Xeon).", "r²SCAN phonons and stiffness of the strained crystal, in VASP (16 atoms): 20,393 s on 32 vCPUs (AMD EPYC).", "PBEsol relaxation of the crystal, in VASP (8 atoms): 539 s on 32 vCPUs (AMD EPYC).", "PBEsol relaxations along the path, in VASP, 5 runs (8 atoms): 737 to 2,279 s each on 32 vCPUs (AMD EPYC, Intel Xeon).", "RPBE relaxation of the crystal, in VASP (8 atoms): 363 s on 32 vCPUs (AMD EPYC).", "RPBE relaxations along the path, in VASP, 4 runs (8 atoms): 1,251 to 3,799 s each on 32 vCPUs (AMD EPYC)."]}